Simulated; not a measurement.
{"formula": "Sr(PF6)F", "space_group": "P-1", "property": "phonon spectrum", "method": {"name": "harmonic phonons by finite displacements in r²SCAN", "program": "The DFT code for the forces and phonopy 4.13 for the interpolation, with our own scripts for the force constants and sums", "known_error": "In our tests of r²SCAN on insulators without moments, the highest optical frequency at Γ, without any longitudinal shift, was typically 1.3% from the measured one (91 crystals) and the entropy at 298 K 1.2% (62), with nine in ten within about 6 and 4%, but one soft polar mode was 30% too low."}, "notes": ["The force constants are from frozen waves at 8 distinct wavevectors, on a superlattice that is at least 9 Å across.", "The LO–TO splitting is from Born charges and ε∞ found by perturbation theory with r²SCAN.", "The optical frequencies at Γ are without the shift of the longitudinal modes.", "The sums over the modes are given whether or not the crystal survives to each temperature, and leave out anharmonicity and thermal expansion.", "An instability between the calculated wavevectors could be missed, as could a weak one to a uniform strain.", "The Debye temperature is that of a Debye spectrum with the same mean frequency, and can lie far from the usual one, which rests on the sound waves.", "The dispersion's lines are in the reciprocal axes of the conventional cell, and run from Γ up to the wave that doubles the primitive cell. A point with * is interpolated, which is least sure for the lowest branches, and can make a real mode imaginary. At ζ = 0 the longitudinal modes have their shift for that direction. On a superlattice under 10 Å across, a low mode with * can be off by half or more, as one was in our test of HfVGe.", "Wavevectors q are in the reciprocal axes of the conventional cell.", "The remaining notes are on the crystal's structure and ground state.", "The gap of a halide in r²SCAN is typically 25 to 35% too narrow, by our tests."], "caution": "Some of these results are doubtful; see the notes after them.", "structure": {"cell": {"a": 4.607, "b": 7.026, "c": 7.57, "alpha": 104.43, "beta": 85.76, "gamma": 98.12}, "sites": [["Sr", "2i", 0.2377, 0.3163, 0.3312], ["P", "2i", 0.3371, 0.1857, 0.8135], ["F", "2i", 0.1187, -0.0138, 0.8257], ["F", "2i", 0.2, 0.1795, 0.6202], ["F", "2i", 0.0979, 0.319, 0.9214], ["F", "2i", 0.2556, 0.6031, 0.5882], ["F", "2i", 0.441, 0.619, 0.2031], ["F", "2i", 0.5268, 0.8084, 0.9934], ["F", "2i", 0.4216, -0.0483, 0.2928]], "relaxed_in": "r²SCAN", "starting_structure": "a guess, made by putting other elements into another crystal's structure, and relaxing or resizing it with learned potentials"}, "values": {"has_imaginary_modes": null, "highest_frequency_cm-1": 933, "optical_frequencies_at_gamma_cm-1": [58, 59, 65, 71, 79, 79, 88, 98, 99, 111, 117, 123, 133, 136, 148, 170, 174, 276, 283, 287, 309, 310, 313, 316, 318, 323, 335, 455, 459, 466, 467, 472, 475, 535, 540, 548, 549, 552, 554, 561, 563, 569, 571, 738, 741, 783, 791, 797, 825, 853, 885], "highest_longitudinal_frequency_at_gamma_cm-1": 933, "frequencies_at_zone_boundary_cm-1": {"q = (1/2, 1/2, 1/2)": [8, 45, 70, 75, 75, 92, 94, 96, 100, 102, 114, 117, 127, 132, 132, 136, 157, 159, 186, 188, 245, 249, 302, 305, 306, 311, 320, 321, 351, 358, 456, 458, 464, 468, 471, 471, 542, 545, 547, 548, 554, 560, 561, 562, 577, 588, 738, 739, 787, 791, 818, 820, 877, 897], "q = (0, 0, 1/2)": [28, 34, 46, 62, 64, 66, 69, 73, 80, 80, 98, 98, 111, 122, 127, 130, 144, 144, 184, 187, 276, 284, 308, 311, 311, 315, 317, 317, 321, 336, 455, 459, 466, 467, 474, 474, 537, 540, 548, 550, 552, 557, 562, 563, 564, 571, 740, 740, 786, 799, 813, 840, 877, 916], "q = (0, 1/2, 1/2)": [31, 42, 50, 51, 54, 65, 75, 78, 81, 87, 105, 108, 115, 122, 126, 131, 134, 137, 194, 206, 276, 283, 288, 309, 311, 314, 317, 317, 322, 336, 457, 459, 466, 466, 474, 474, 536, 541, 547, 549, 552, 552, 558, 560, 568, 570, 739, 741, 781, 795, 802, 845, 899, 916], "q = (1/2, 0, 1/2)": [32, 45, 67, 76, 84, 84, 91, 100, 102, 106, 107, 108, 123, 134, 137, 138, 152, 158, 193, 195, 247, 251, 303, 304, 309, 309, 318, 322, 351, 358, 457, 457, 466, 466, 470, 472, 539, 545, 548, 549, 553, 555, 561, 562, 576, 579, 738, 739, 793, 794, 807, 828, 878, 905], "q = (0, 1/2, 0)": [40, 44, 45, 58, 59, 68, 74, 80, 86, 90, 97, 106, 107, 112, 125, 133, 137, 141, 185, 187, 275, 284, 305, 309, 310, 311, 317, 320, 325, 336, 456, 459, 466, 467, 472, 475, 536, 543, 546, 551, 552, 552, 561, 561, 566, 575, 740, 740, 785, 794, 810, 847, 872, 923], "q = (1/2, 0, 0)": [42, 49, 53, 78, 80, 89, 91, 94, 101, 106, 107, 112, 123, 129, 136, 138, 149, 160, 188, 195, 247, 249, 302, 305, 309, 310, 319, 320, 354, 358, 457, 458, 466, 466, 470, 472, 539, 545, 550, 552, 556, 556, 559, 563, 569, 586, 737, 739, 795, 797, 807, 814, 876, 907], "q = (1/2, 1/2, 0)": [47, 49, 59, 76, 77, 83, 90, 94, 102, 103, 107, 112, 125, 131, 135, 139, 149, 156, 187, 189, 246, 251, 303, 304, 307, 311, 318, 321, 355, 357, 456, 457, 464, 467, 470, 473, 542, 544, 548, 551, 558, 558, 563, 563, 583, 585, 737, 739, 787, 789, 805, 823, 873, 898]}, "dispersion_cm-1": {"(ζ, 0, 0)": {"ζ = 0": [0, 0, 0, 58, 65, 66, 72, 79, 84, 88, 99, 99, 111, 117, 125, 133, 137, 148, 172, 174, 276, 286, 309, 310, 313, 316, 318, 323, 334, 335, 455, 459, 466, 467, 472, 475, 535, 546, 548, 550, 554, 557, 563, 563, 569, 571, 738, 741, 789, 797, 825, 825, 885, 902], "ζ = 1/4*": [28, 41, 58, 63, 73, 78, 85, 88, 94, 98, 102, 108, 114, 124, 132, 138, 147, 161, 167, 175, 259, 267, 306, 307, 311, 313, 317, 322, 345, 351, 456, 459, 466, 468, 469, 473, 538, 545, 549, 550, 554, 557, 559, 565, 569, 579, 738, 740, 789, 809, 814, 817, 876, 905], "ζ = 1/2": [42, 49, 53, 78, 80, 89, 91, 94, 101, 106, 107, 112, 123, 129, 136, 138, 149, 160, 188, 195, 247, 249, 302, 305, 309, 310, 319, 320, 354, 358, 457, 458, 466, 466, 470, 472, 539, 545, 550, 552, 556, 556, 559, 563, 569, 586, 737, 739, 795, 797, 807, 814, 876, 907]}, "(0, ζ, 0)": {"ζ = 0": [0, 0, 0, 58, 60, 65, 72, 79, 79, 88, 99, 99, 111, 117, 132, 133, 146, 148, 174, 188, 276, 284, 309, 310, 312, 316, 318, 320, 323, 335, 455, 459, 466, 467, 472, 475, 535, 542, 548, 549, 554, 557, 561, 563, 569, 571, 738, 741, 784, 797, 817, 825, 885, 921], "ζ = 1/4*": [27, 29, 50, 53, 61, 65, 71, 74, 81, 87, 99, 105, 108, 116, 128, 134, 140, 145, 180, 188, 275, 284, 309, 310, 310, 312, 318, 319, 324, 335, 456, 459, 466, 467, 472, 475, 535, 542, 547, 551, 553, 556, 559, 563, 567, 574, 739, 741, 784, 796, 811, 838, 878, 922], "ζ = 1/2": [40, 44, 45, 58, 59, 68, 74, 80, 86, 90, 97, 106, 107, 112, 125, 133, 137, 141, 185, 187, 275, 284, 305, 309, 310, 311, 317, 320, 325, 336, 456, 459, 466, 467, 472, 475, 536, 543, 546, 551, 552, 552, 561, 561, 566, 575, 740, 740, 785, 794, 810, 847, 872, 923]}, "(0, 0, ζ)": {"ζ = 0": [0, 0, 0, 58, 61, 65, 75, 79, 80, 88, 99, 99, 111, 117, 126, 133, 146, 148, 174, 189, 276, 284, 307, 310, 310, 316, 316, 323, 324, 335, 455, 459, 466, 467, 472, 475, 535, 541, 548, 551, 554, 557, 561, 563, 569, 571, 739, 741, 786, 797, 823, 825, 885, 914], "ζ = 1/4*": [16, 29, 40, 48, 63, 68, 71, 77, 82, 84, 93, 103, 113, 117, 128, 133, 142, 147, 179, 189, 276, 284, 308, 310, 310, 315, 317, 320, 323, 335, 455, 459, 466, 467, 472, 475, 536, 540, 548, 551, 553, 558, 560, 563, 567, 571, 739, 741, 786, 798, 816, 835, 881, 915], "ζ = 1/2": [28, 34, 46, 62, 64, 66, 69, 73, 80, 80, 98, 98, 111, 122, 127, 130, 144, 144, 184, 187, 276, 284, 308, 311, 311, 315, 317, 317, 321, 336, 455, 459, 466, 467, 474, 474, 537, 540, 548, 550, 552, 557, 562, 563, 564, 571, 740, 740, 786, 799, 813, 840, 877, 916]}}, "density_of_states": {"bin_width_cm-1": 50, "percent_of_modes": [3, 15, 14, 5, 1, 3, 13, 1, 0, 11, 6, 12, 0, 0, 4, 3, 4, 3, 1]}, "mean_frequency_cm-1": 371, "mean_frequency_by_element_cm-1": {"Sr": 133, "P": 626, "F": 368}, "debye_temperature_of_the_mean_frequency_K": 711, "widest_gap_cm-1": 149, "branch_groups": [{"branches": 20, "range_cm-1": [0, 223], "kinetic_energy_percent": {"F": 65, "Sr": 28}}, {"branches": 10, "range_cm-1": [245, 359], "kinetic_energy_percent": {"F": 97}}, {"branches": 6, "range_cm-1": [455, 475], "kinetic_energy_percent": {"F": 100}}, {"branches": 10, "range_cm-1": [535, 588], "kinetic_energy_percent": {"F": 89, "P": 11}}, {"branches": 2, "range_cm-1": [737, 741], "kinetic_energy_percent": {"F": 99}}, {"branches": 6, "range_cm-1": [779, 933], "kinetic_energy_percent": {"P": 60, "F": 40}}], "zero_point_energy_meV_per_atom": 69.0, "vibrational_free_energy_meV_per_atom": {"50 K": 68, "100 K": 66, "200 K": 53, "298 K": 34, "600 K": -61, "1000 K": -241}, "vibrational_entropy_J_per_K_mol_atoms": {"50 K": 2.9, "100 K": 7.6, "200 K": 15.7, "298 K": 22.4, "600 K": 37.0, "1000 K": 49.1}, "isochoric_heat_capacity_J_per_K_mol_atoms": {"50 K": 4.8, "100 K": 8.9, "200 K": 14.8, "298 K": 18.5, "600 K": 22.8, "1000 K": 24.1}, "isochoric_specific_heat_at_298_K_J_per_g_K": 0.662, "mean_on_site_force_constant_N_per_m": {"Sr": 116, "P": 878, "F": 210}, "rms_displacement_along_one_axis_at_298_K_Å": null, "rms_displacement_along_one_axis_at_0_K_Å": null, "rms_displacement_by_axis_at_298_K_Å": null}, "ground_state": {"method": "r²SCAN", "program": "dft", "energy_above_hull_meV_per_atom": 0, "magnetic_order": "none"}, "notes_on_the_results": {"notes": ["The mode of 8 cm⁻¹ at q = (1/2, 1/2, 1/2) is within the calculation's noise of zero, and so might be imaginary.", "The zone's boundary is listed only where a wave doubles the cell. The softest mode there has 80% of its kinetic energy on F and 16% on Sr. F moves furthest.", "A mode at Γ or on the zone's boundary is too soft, beside the calculation's noise, to be sure of its frequency or that it's real, so the displacements are unsettled and may be far off, and the sums at 50 to 200 K are less sure than the rest.", "The remaining notes are on the crystal's structure and ground state.", "The crystal's relaxation moved far from the starting structure."]}, "run_times": {"this_property": ["r²SCAN single point, 55 runs (18 atoms, 64 k-points): 13 to 29 s each on 4 vCPUs (AMD EPYC), summing to 18 min.", "r²SCAN single point, 189 runs (36 atoms, 32 k-points): 9 to 25 s each on 16 vCPUs, summing to 50 min.", "r²SCAN DFPT permittivity and Born charges with their ground state (18 atoms, 45 k-points, further k-points of its own for the field's response): 8 s on 16 vCPUs (AMD EPYC).", "phonopy, phonon spectrum and thermal properties from given force constants (18 atoms): 7 s on 4 vCPUs (AMD EPYC).", "phonopy, phonon density of states from given force constants (18 atoms): 3 s on 4 vCPUs (AMD EPYC).", "phonopy, phonon dispersion from given force constants (18 atoms): 1 s on 4 vCPUs (AMD EPYC).", "Together these used 15 vCPU-hours."]}}